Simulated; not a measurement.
{"property": "how strain changes a point defect's energies", "host": "germanium", "formula": "Ge", "defect": "S on a site of Ge paired with an interstitial F", "symbol": "S_Ge–F_i", "method": "Plane-wave PAW DFT, in a supercell of 256 sites with one k-point away from Γ, Gaussian smearing of 0.01 eV and no symmetry, at 0 K and without vibrations, dispersion or spin–orbit coupling. Each charge starts from its own lowest site, structure and spin, which a search of many sites, rebonded shapes and random moves had found in r²SCAN and HSE06, without strain and with an older build. Other low shapes or spins were tried again here, and any that came lower was taken. HSE06 relaxed the atoms to 0.005 eV/Å without strain, and to 0.01 at each strain of the series. DD-r²SCAN and r²SCAN each moved the atoms again, without strain. Each method has its own lattice and elastic constants, and its cutoff's middle is 510 eV in HSE06, 570 eV in DD-r²SCAN and 570 eV in r²SCAN. DD-r²SCAN is a dielectric-dependent global hybrid on r²SCAN, whose 5.8% of exact exchange is the inverse of r²SCAN's optical permittivity. Each relaxed cell was searched for lower electronic states. A strained one starts from the unstrained structure and magnetic order, so another form may come lower under strain. Dipoles come from the stress less the perfect supercell's, averaged over the defect's own symmetry. Charged formation energies have Kumagai and Oba's correction, with r²SCAN's static permittivity and its slope in the strain. Their dipoles take the band edge's own slope, in place of the program's estimated offset.", "known_error": "Against measurements, and as a share of their mean size, HSE06 missed the volumes of 12 dopants in Si, Ge, GaAs and diamond by 20% on average, the pressure shifts of 16 levels in Si, Ge, GaAs and InP by 19%, and the traceless dipoles of 6 defects in Si and diamond by 26%, with every clear sign right. Most of those levels' shifts are largely the band's own. No other host was checked, and so no oxide or nitride.", "definitions": "Strain and stress are positive in tension. The conventional cell's a lies along x and its b in the plane of x and y, and tensors are listed as xx, yy, zz, yz, xz and xy. The elastic dipole is minus the formation energy's slope in the strain, with the atoms' chemical potentials fixed. The relaxation volume is that energy's slope in the pressure, where 1 Å³ is 6.24 meV/GPa. It's the crystal's change of volume at a fixed number of sites. An atom's listed neighbours are only its nearest, and may leave out bonds that are over about a tenth longer. A charged defect's values depend on where its electrons go, and have the Fermi level tied to the valence band's top unless they name the conduction band. Where a strain splits either edge, dipoles and slopes take its mean, while the series takes the highest valence state and the lowest conduction one. Germanium's gap and conduction edge are taken at L, as in the real crystal, though a method can put Γ lower. Under biaxial strain the crystal is a film on the named plane with a free face, and under uniaxial stress a bar along the named direction with free sides, both by linear elasticity. Slopes are for the printed orientation under each equivalent plane or direction. The series takes at each sign the one that lowers the energy most, as if the defect could turn. Each charge is oriented and turned by itself, so the difference of two charges' printed slopes needn't be a level's.", "notes": ["In this host relaxation volumes, and the slopes that follow from them, depend on the supercell's size. In r²SCAN a larger supercell changed 9 of 13 tested states' relaxation volumes in this host by 12 to 36%.", "At a biaxial strain of +2% in HSE06, the charge -1 may have changed its form, as an atom moved 0.96 Å."], "host_crystal": {"space_group": "Fd-3m", "a_b_c_Å": {"HSE06": [5.686, 5.686, 5.686], "DD-r²SCAN": [5.667, 5.667, 5.667], "r²SCAN": [5.676, 5.676, 5.676]}, "volume_per_atom_Å3": {"HSE06": 22.98, "DD-r²SCAN": 22.75, "r²SCAN": 22.86}, "bulk_modulus_GPa": {"HSE06": 72, "DD-r²SCAN": 74, "r²SCAN": 72}, "elastic_constants_in_HSE06_GPa": {"C11": 128, "C12": 44, "C44": 68}, "band_gap_eV": {"HSE06": 0.74, "DD-r²SCAN": 0.67, "r²SCAN": 0.43}, "gap_under_pressure_meV_per_GPa": {"HSE06": 51.2, "DD-r²SCAN": 48.4, "r²SCAN": 46.5}, "dipole_to_add_per_unit_charge_for_the_conduction_band_in_HSE06_eV": [3.7, 3.7, 3.7, 0.0, 0.0, 0.0]}, "states": [{"charge": 1, "net_spin_μB": 0, "structure_in_HSE06": {"point_group_within_0.04_Å": "3m", "in_words": "One F lies between the sites, with 1 Ge at 1.87 Å. One S has 3 Ge at 2.44 Å, and lies 0.15 Å from a site of Ge, which in the perfect crystal has 4 neighbours at a mean 2.46 Å. The host's other largest moves are Ge by 0.48 Å.", "nearest_atoms_Å": ["F -1.43 -1.43 1.43", "S 1.43 1.43 -1.43", "Ge -0.35 -0.35 0.35", "Ge 2.81 -0.05 -2.81", "Ge -0.05 2.81 -2.81", "Ge 2.81 2.81 0.05"]}, "Bader_charges_and_volumes_in_HSE06": "F -0.84 e and 10.9 Å³; S -0.85 e and 27.9 Å³", "elastic_dipole_eV": {"HSE06": [5.5, 5.5, 5.5, -1.4, -1.4, 1.4], "DD-r²SCAN": [5.9, 5.9, 5.9, -1.4, -1.4, 1.4], "r²SCAN": [5.9, 5.9, 5.9, -1.3, -1.3, 1.3]}, "relaxation_volume_Å3": {"HSE06": 12.2, "DD-r²SCAN": 12.8, "r²SCAN": 13.1}, "relaxation_volume_with_the_Fermi_level_at_the_conduction_band_Å3": {"HSE06": 20.4, "DD-r²SCAN": 20.6, "r²SCAN": 20.5}, "slopes_of_the_formation_energy": {"meV_per_%_of_biaxial_strain": {"(0 0 1), (0 1 0), (1 0 0)": {"HSE06": -72, "DD-r²SCAN": -77, "r²SCAN": -76}}, "meV_per_%_of_strain_under_uniaxial_stress": {"[1 1 0], [1 0 -1], [0 1 -1]": {"HSE06": -50, "DD-r²SCAN": -52, "r²SCAN": -51}, "[1 -1 0], [0 1 1], [1 0 1]": {"HSE06": -20, "DD-r²SCAN": -24, "r²SCAN": -24}}}}, {"charge": -1, "net_spin_μB": 0, "structure_in_HSE06": {"point_group_within_0.04_Å": "m", "in_words": "One S lies between the sites, with 2 Ge at 2.28 Å. One F lies between the sites, with 1 Ge at 1.82 Å. A site of Ge, which in the perfect crystal has 4 neighbours at a mean 2.46 Å, is empty, with 1 Ge at 2.15 Å, 2 Ge at 2.56 Å and 1 Ge at 2.90 Å from its middle. The host's other largest moves are Ge by 0.47 Å and Ge by 0.37 Å.", "nearest_atoms_Å": ["S 1.23 -0.29 -0.29", "F -1.53 -0.01 -0.02", "Ge -1.50 -1.30 -1.30", "Ge -0.78 1.61 1.61", "Ge 1.89 1.72 -1.13", "Ge 1.89 -1.13 1.72"]}, "Bader_charges_and_volumes_in_HSE06": "S -0.87 e and 24.7 Å³; F -0.81 e and 13.0 Å³", "elastic_dipole_eV": {"HSE06": [7.9, 4.0, 4.0, 5.6, 1.2, 1.2], "DD-r²SCAN": [8.2, 4.5, 4.5, 5.8, 1.1, 1.1], "r²SCAN": [8.3, 4.5, 4.5, 5.7, 1.0, 1.0]}, "relaxation_volume_with_the_Fermi_level_at_the_conduction_band_Å3": {"HSE06": 3.6, "DD-r²SCAN": 4.7, "r²SCAN": 5.5}, "slopes_of_the_formation_energy": {"meV_per_%_of_biaxial_strain": {"(0 0 1), (0 1 0)": {"HSE06": -91, "DD-r²SCAN": -96, "r²SCAN": -97}, "(1 0 0)": {"HSE06": -26, "DD-r²SCAN": -32, "r²SCAN": -32}}, "meV_per_%_of_strain_under_uniaxial_stress": {"[1 1 0], [1 0 1]": {"HSE06": -57, "DD-r²SCAN": -58, "r²SCAN": -58}, "[1 -1 0], [1 0 -1]": {"HSE06": -32, "DD-r²SCAN": -36, "r²SCAN": -37}, "[0 1 1]": {"HSE06": -70, "DD-r²SCAN": -75, "r²SCAN": -74}, "[0 1 -1]": {"HSE06": 44, "DD-r²SCAN": 44, "r²SCAN": 42}}}}], "levels": [{"transition": "(+1/-1)", "notes": ["In r²SCAN it lies outside the gap."], "growth_of_its_distance_from_the_valence_band_meV_per_GPa": {"HSE06": -1, "DD-r²SCAN": -1, "r²SCAN": -1}, "growth_of_its_distance_from_the_conduction_band_meV_per_GPa": {"HSE06": 53, "DD-r²SCAN": 50, "r²SCAN": 47}}], "agreement_of_the_methods": "Each of the defect's volumes and slopes has 3 methods. Of the 14 that aren't close to zero, they agree on every sign, and their range is a median 7% of the largest size.", "series_in_HSE06": {"hydrostatic_pressure": {"volume_change_%": [-1.5, 0.0, 1.5], "pressure_GPa": [1.12, 0.0, -1.04], "band_gap_eV": [0.796, 0.74, 0.686], "charge_+1": {"change_in_formation_energy_meV": [83, 0, -83], "the_same_at_the_conduction_band_meV": [139, 0, -137], "mean_distance_from_F_to_its_1_nearest_Ge_Å": [1.872, 1.868, 1.864], "mean_distance_from_S_to_its_3_nearest_Ge_Å": [2.43, 2.441, 2.452]}, "charge_-1": {"change_in_formation_energy_meV": [75, 0, -83], "mean_distance_from_S_to_its_2_nearest_Ge_Å": [2.275, 2.277, 2.279], "mean_distance_from_F_to_its_1_nearest_Ge_Å": [1.824, 1.818, 1.813]}, "(+1/-1)_above_the_valence_band_eV": [0.716], "notes": ["At +1.5%, (+1/-1) lies in the conduction band, so the charge -1 isn't stable in the gap there, though the supercell holds it."]}, "biaxial_strain_on_(0 0 1)_unless_another_is_named": {"strain_%": [-2.0, -1.0, 0.0, 1.0, 2.0], "stress_GPa": [-3.05, -1.47, 0.0, 1.36, 2.62], "volume_change_per_unit_strain": 1.3, "band_gap_eV": [0.714, 0.735, 0.74, 0.598, 0.45], "rise_of_the_valence_top_beyond_its_mean_slope_meV": [102, 49, 0, 90, 178], "what_spin–orbit_coupling_would_add_to_that_rise_meV": [1, 1, 0, -35, -53], "charge_+1": {"change_in_formation_energy_meV": [233, 118, 0, 16, 23], "the_same_at_the_conduction_band_meV": [207, 112, 0, -127, -267], "mean_distance_from_F_to_its_1_nearest_Ge_Å": [1.875, 1.872, 1.868, 1.864, 1.861], "mean_distance_from_S_to_its_3_nearest_Ge_Å": [2.424, 2.432, 2.441, 2.45, 2.458]}, "charge_-1": {"plane": ["(1 0 0)", "(1 0 0)", null, "(0 0 1)", "(0 0 1)"], "change_in_formation_energy_meV": [-76, -29, 0, -196, -440], "mean_distance_from_S_to_its_2_nearest_Ge_Å": [2.256, 2.266, 2.277, 2.274, 2.271], "mean_distance_from_F_to_its_1_nearest_Ge_Å": [1.811, 1.814, 1.818, 1.808, 1.808]}, "(+1/-1)_above_the_valence_band_eV": [0.565, 0.646, 0.614, 0.488], "notes": ["At +1% and +2%, (+1/-1) lies in the conduction band, so the charge -1 isn't stable in the gap there, though the supercell holds it."]}, "uniaxial_stress_along_[1 1 0]_unless_another_is_named": {"strain_%": [-1.0, 0.0, 1.0], "stress_GPa": [-1.42, 0.0, 1.35], "volume_change_per_unit_strain": 0.64, "band_gap_eV": [0.639, 0.74, 0.615], "rise_of_the_valence_top_beyond_its_mean_slope_meV": [68, 0, 43], "what_spin–orbit_coupling_would_add_to_that_rise_meV": [-26, 0, -11], "charge_+1": {"direction": ["[1 -1 0]", null, "[1 1 0]"], "change_in_formation_energy_meV": [87, 0, -9], "the_same_at_the_conduction_band_meV": [-14, 0, -135], "mean_distance_from_F_to_its_1_nearest_Ge_Å": [1.868, 1.868, 1.865], "mean_distance_from_S_to_its_3_nearest_Ge_Å": [2.433, 2.441, 2.442]}, "charge_-1": {"direction": ["[0 1 -1]", null, "[0 1 1]"], "change_in_formation_energy_meV": [-117, 0, -114], "mean_distance_from_S_to_its_2_nearest_Ge_Å": [2.269, 2.277, 2.28], "mean_distance_from_F_to_its_1_nearest_Ge_Å": [1.818, 1.818, 1.823]}, "(+1/-1)_above_the_valence_band_eV": [0.618, 0.667], "notes": ["At +1%, (+1/-1) lies in the conduction band, so the charge -1 isn't stable in the gap there, though the supercell holds it."]}}, "run_times": ["r²SCAN relaxation and search for lower states of the perfect supercell, in the DFT code (256 atoms): 295 s on 32 vCPUs (AMD EPYC).", "r²SCAN relaxation, in the DFT code, 4 runs (257 atoms): 264 to 370 s each on 32 vCPUs (AMD EPYC 9755).", "HSE06 relaxation and search for lower states of the perfect supercell, in the DFT code (256 atoms): 115 s on one H200.", "HSE06 relaxation and search for lower states, in the DFT code, 2 runs (257 atoms): 139 to 150 s each on one H100.", "HSE06 relaxations and searches for lower states under strain of the perfect supercell, in the DFT code, 2 runs (256 atoms): 223 to 239 s each on one H100.", "HSE06 relaxations and searches for lower states under strain of the perfect supercell, in the DFT code, 5 runs (256 atoms): 217 to 415 s each on one H200.", "HSE06 relaxations and searches for lower states under strain, in the DFT code, 2 runs (257 atoms): 1,058 to 1,138 s each on one H100.", "DD-r²SCAN relaxation and search for lower states of the perfect supercell, in the DFT code (256 atoms): 132 s on one H200.", "DD-r²SCAN relaxation and search for lower states, in the DFT code, 2 runs (257 atoms): 160 to 178 s each on one H100.", "r²SCAN relaxation and search for lower states, in the DFT code, 2 runs (257 atoms): 698 to 806 s each on 32 vCPUs (AMD EPYC 9755, Intel Xeon 6975P-C)."]}